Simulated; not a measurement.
{"material": "Pm-3m CsAu(110) on P-43n Ag₃PO₄(110)", "family": "junctions of semiconductors and insulators", "design": {"substrate": "Ag3PO4", "film": "CsAu", "fit": 1}, "method": "One abrupt interface between two stoichiometric slabs in vacuum, at 0 K, with the film strained to the substrate. Indices are on the axes of each space group's standard setting. Each crystal was relaxed beforehand in r²SCAN+rVV10 in VASP. The learned potential PET-MAD ranked its faces and endings, and with D3 chose the arrangement, and but for magnetic metals and some other magnets set the film's thinning and inner displacements and each slab's far face, which DFT holds as they are. r²SCAN+rVV10 in our DFT code (PAW, 480 eV, dipole correction) relaxed up to 6 Å on each side of the interface, and the same atoms of each slab alone, for up to three pairs of endings. The values are those of the pair with the highest work of separation less the cost of its two cuts, which is the potential's less what the bare slabs gain in DFT. Band edges are those of the unstrained bulk crystals in HSE06, plus any spin–orbit shift from r²SCAN in VASP, lined up by the atoms' potentials in each slab's middle, and followed to the interface along any field there.", "check_against_measurements": {"summary": "The valence offsets were compared with published measurements on 103 pairs, whatever face was measured, and the conduction offsets on 40, many of them derived from measured gaps. They were 0.91 and 0.93 eV off (root mean square). Half of the valence offsets were within 0.38 eV, but 19 missed by over 1 eV, and the worst by 3.9 eV. Sorted afterwards, those with a face that is said to be made neutral by a partly filled plane, or with a warning of a field, did no better than predicting no change, and those with a gap of over 6 eV were about 1.2 eV off. The work and the dipole are unchecked. About a fifth of the library was added after this comparison: most of its magnets, ordered alloys and semimetals, every crystal of over 24 atoms, and those with Pr, Nd or a noble gas.", "properties": {"valence offset": {"bar": "missed, with a mean error in a change of 0.92 eV, against a bar of 0.35 and 1.76 for predicting no change", "least_change_taken_as_resolved": "0.95 eV"}, "conduction offset": {"bar": "missed, with a mean error in a change of 0.70 eV, against a bar of 0.35 and 1.42 for predicting no change", "least_change_taken_as_resolved": "0.95 eV"}}}, "warnings": ["Nothing tests how far the two crystals would react in time, or whether this interface could be grown. Other faces, endings or oxygen contents can give very different values."], "caution": "Some of these results are doubtful; see the notes after them.", "substrate": {"formula": "Ag3PO4", "space_group": "P-43n", "lattice_lengths_A": [5.982, 5.982, 5.982], "face": "(110)", "cells_in_the_ending": 1, "outer_planes_before_relaxing": "Ag, Ag₂O₂ at 1.0 Å, P₂O₄ at 2.1 Å (the cut goes through a plane of Ag₂, and leaves it partly filled, with Ag)", "on_the_relaxed_bare_face": "each element's outermost atom lies at a depth of 0.0 Å for Ag, 0.2 Å for O and 1.3 Å for P", "hse06_gap_eV": 1.77, "r2scan_rvv10_gap_without_spin_orbit_coupling_eV": 0.56, "spin_orbit_coupling_included": true, "bare_ionisation_energy_eV": 6.36, "bare_electron_affinity_eV": 4.59}, "film": {"formula": "CsAu", "space_group": "Pm-3m", "lattice_lengths_A": [4.21, 4.21, 4.21], "face": "(110)", "cells_in_the_ending": 1, "outer_planes_before_relaxing": "CsAu, CsAu at 3.0 Å", "on_the_relaxed_bare_face": "each element's outermost atom lies at a depth of 0.0 Å for Cs and 0.0 Å for Au", "note": "The lattice lengths are the unstrained crystal's, and the bare levels the strained film's.", "hse06_gap_eV": 1.07, "r2scan_rvv10_gap_without_spin_orbit_coupling_eV": 1.21, "spin_orbit_coupling_included": true, "bare_ionisation_energy_eV": 3.6, "bare_electron_affinity_eV": 2.53}, "fit": "2 cells of CsAu(110) on 1 of Ag₃PO₄(110), with [1-10] along [001], in 50.6 Å² and 128 atoms; the film is strained by +0.5% and +0.5% in the plane and −0.2% along its normal", "values": {"valence_offset_eV": 1.22, "conduction_offset_eV": 0.52, "work_of_separation_J_per_m2": 1.2, "shortest_distance_across_A": 2.65, "interface_dipole_eV": -1.54, "alignment": "staggered (type II), with the lower conduction edge in Ag₃PO₄ and the higher valence edge in CsAu"}, "standard_errors": {}, "definitions": {"valence_offset_eV": "The film's valence edge less the substrate's.", "conduction_offset_eV": "The film's conduction edge less the substrate's.", "work_of_separation_J_per_m2": "The energy to part the interface into two relaxed slabs, with the film still strained.", "shortest_distance_across_A": "The shortest distance between an atom of the substrate and one of the film.", "interface_dipole_eV": "How far joining raises the film's levels against the substrate's, from where a common vacuum level puts them."}, "search": ["the learned potential PET-MAD, with D3's dispersion, relaxed 32 placings, and has a work of separation of 1.18 J/m² for this one", "Ag₃PO₄ ends, before relaxing and in one cell of its face, in Ag, Ag₂O₂ at 1.0 Å, P₂O₄ at 2.1 Å (the cut goes through a plane of Ag₂, and leaves it partly filled, with Ag)", "CsAu ends, before relaxing and in one cell of its face, in CsAu, CsAu at 3.0 Å"], "other_endings": [], "bonding": "shortest distance across 2.65 Å (Au–Ag, the film's atom first); contacts within 1.17 times their covalent radii and 0.7 Å of both atoms' shortest: Au–Ag 5.9 per nm² at 2.65–2.79 Å, Cs–O 13.8 per nm² at 2.96–3.37 Å, Cs–Ag 5.9 per nm² at 3.17–3.28 Å, Cs–P 2.0 per nm² at 3.61 Å", "structure": {"cell_A": [[5.982, 0.0, 0.0], [0.0, 8.46, 0.0], [0.0, 0.0, 60.48]], "symbols": "Ag O O Ag Ag P P O O O O Ag Ag O O Ag Ag O O Ag Ag P P O O O O Ag Ag O O Ag Ag O O Ag Ag P P O O O O Ag Ag O O Ag Ag O O Ag Ag P P O O O O Ag Ag O O Ag Ag O O Ag Ag P P O O O O Ag Ag O O Ag Ag O O Ag Ag P P O O O O Ag Ag O O Ag Cs Au Cs Au Cs Au Cs Au Cs Au Cs Au Cs Au Cs Au Cs Au Cs Au Cs Au Cs Au Cs Au Cs Au Cs Au Cs Au", "substrate_atoms": 96, "positions_from_the_learned_potential_A": [[5.54, 6.86, 6.82], [4.98, 4.51, 7.1], [1.56, 8.36, 7.03], [5.74, 1.02, 7.59], [3.03, 3.54, 7.48], [5.96, 4.26, 8.27], [2.69, 8.44, 8.06], [3.57, 7.17, 8.04], [3.6, 1.22, 7.82], [0.92, 3.06, 8.0], [0.85, 5.51, 8.52], [3.13, 5.5, 9.47], [5.92, 7.22, 9.59], [5.11, 3.98, 9.56], [2.06, 0.13, 9.5], [4.88, 1.98, 10.3], [1.93, 2.2, 10.28], [5.07, 8.46, 11.24], [2.11, 4.24, 11.23], [5.95, 5.13, 11.51], [2.92, 7.51, 11.44], [0.0, 0.0, 12.51], [2.99, 4.23, 12.51], [3.88, 2.97, 12.51], [3.88, 5.49, 12.51], [0.89, 7.2, 12.51], [0.89, 1.26, 12.51], [2.99, 1.06, 13.57], [0.0, 3.17, 13.57], [5.09, 0.0, 13.77], [2.1, 4.23, 13.77], [4.49, 6.34, 14.63], [1.5, 6.34, 14.63], [5.09, 4.23, 15.48], [2.1, 0.0, 15.48], [0.0, 1.06, 15.68], [2.99, 3.17, 15.68], [0.0, 4.23, 16.74], [2.99, 0.0, 16.74], [3.88, 7.2, 16.74], [3.88, 1.26, 16.74], [0.89, 2.97, 16.74], [0.89, 5.49, 16.74], [2.99, 5.29, 17.8], [0.0, 7.4, 17.8], [5.09, 4.23, 18.0], [2.1, 0.0, 18.0], [4.49, 2.11, 18.86], [1.5, 2.11, 18.86], [5.09, 0.0, 19.71], [2.1, 4.23, 19.71], [0.0, 5.29, 19.91], [2.99, 7.4, 19.91], [0.0, 0.0, 20.97], [2.99, 4.23, 20.97], [3.88, 2.97, 20.97], [3.88, 5.49, 20.97], [0.89, 7.2, 20.97], [0.89, 1.26, 20.97], [2.99, 1.06, 22.03], [0.0, 3.17, 22.03], [5.09, 0.0, 22.23], [2.1, 4.23, 22.23], [4.49, 6.34, 23.09], [1.5, 6.34, 23.09], [5.09, 4.23, 23.94], [2.1, 0.0, 23.94], [0.0, 1.06, 24.14], [2.99, 3.17, 24.14], [0.0, 4.23, 25.2], [2.99, 0.0, 25.2], [3.88, 7.2, 25.2], [3.88, 1.26, 25.2], [0.89, 2.97, 25.2], [0.89, 5.49, 25.2], [2.88, 5.18, 26.33], [5.93, 7.61, 26.17], [5.09, 4.24, 26.48], [2.11, 8.43, 26.48], [4.06, 2.11, 27.39], [0.99, 1.94, 27.23], [4.95, 0.14, 28.28], [2.51, 3.66, 28.18], [5.8, 5.56, 28.06], [2.92, 7.25, 28.29], [5.9, 0.0, 29.5], [2.72, 4.11, 29.65], [3.63, 3.12, 30.42], [3.44, 5.5, 29.63], [0.57, 7.04, 29.44], [1.06, 1.06, 29.39], [2.95, 0.84, 30.86], [5.65, 3.13, 29.38], [5.16, 0.17, 30.83], [1.37, 4.25, 30.38], [2.05, 6.67, 31.29], [4.3, 6.75, 53.66], [1.31, 0.4, 53.63], [1.32, 6.76, 50.69], [4.29, 0.4, 50.7], [4.3, 6.75, 47.72], [1.31, 0.41, 47.72], [1.31, 6.75, 44.75], [4.3, 0.41, 44.75], [4.3, 6.75, 41.78], [1.31, 0.41, 41.78], [1.31, 6.75, 38.81], [4.3, 0.41, 38.81], [4.39, 6.89, 35.91], [1.18, 0.61, 35.74], [5.05, 5.92, 31.99], [2.31, 8.32, 33.39], [4.3, 2.52, 53.66], [1.31, 4.63, 53.63], [1.32, 2.53, 50.69], [4.29, 4.63, 50.7], [4.3, 2.52, 47.72], [1.31, 4.64, 47.72], [1.31, 2.52, 44.75], [4.3, 4.64, 44.75], [4.3, 2.52, 41.78], [1.31, 4.64, 41.78], [1.31, 2.52, 38.81], [4.3, 4.64, 38.81], [3.94, 2.62, 35.74], [0.92, 4.42, 36.01], [0.23, 2.34, 32.52], [1.94, 5.6, 33.84]], "relaxed_positions_A": [[5.54, 6.86, 6.82], [4.98, 4.51, 7.1], [1.56, 8.36, 7.03], [5.74, 1.02, 7.59], [3.03, 3.54, 7.48], [5.96, 4.26, 8.27], [2.69, 8.44, 8.06], [3.57, 7.17, 8.04], [3.6, 1.22, 7.82], [0.92, 3.06, 8.0], [0.85, 5.51, 8.52], [3.13, 5.5, 9.47], [5.92, 7.22, 9.59], [5.11, 3.98, 9.56], [2.06, 0.13, 9.5], [4.88, 1.98, 10.3], [1.93, 2.2, 10.28], [5.07, 8.46, 11.24], [2.11, 4.24, 11.23], [5.95, 5.13, 11.51], [2.92, 7.51, 11.44], [0.0, 0.0, 12.51], [2.99, 4.23, 12.51], [3.88, 2.97, 12.51], [3.88, 5.49, 12.51], [0.89, 7.2, 12.51], [0.89, 1.26, 12.51], [2.99, 1.06, 13.57], [0.0, 3.17, 13.57], [5.09, 0.0, 13.77], [2.1, 4.23, 13.77], [4.49, 6.34, 14.63], [1.5, 6.34, 14.63], [5.09, 4.23, 15.48], [2.1, 0.0, 15.48], [0.0, 1.06, 15.68], [2.99, 3.17, 15.68], [0.0, 4.23, 16.74], [2.99, 0.0, 16.74], [3.88, 7.2, 16.74], [3.88, 1.26, 16.74], [0.89, 2.97, 16.74], [0.89, 5.49, 16.74], [2.99, 5.29, 17.8], [0.0, 7.4, 17.8], [5.09, 4.23, 18.0], [2.1, 0.0, 18.0], [4.49, 2.11, 18.86], [1.5, 2.11, 18.86], [5.09, 0.0, 19.71], [2.1, 4.23, 19.71], [0.0, 5.29, 19.91], [2.99, 7.4, 19.91], [0.0, 0.0, 20.97], [2.99, 4.23, 20.97], [3.88, 2.97, 20.97], [3.88, 5.49, 20.97], [0.89, 7.2, 20.97], [0.89, 1.26, 20.97], [2.99, 1.06, 22.03], [0.0, 3.17, 22.03], [5.09, 0.0, 22.23], [2.1, 4.23, 22.23], [4.49, 6.34, 23.09], [1.5, 6.34, 23.09], [5.09, 4.23, 23.94], [2.1, 0.0, 23.94], [0.0, 1.06, 24.14], [2.99, 3.17, 24.14], [0.0, 4.23, 25.2], [2.99, 0.0, 25.2], [3.88, 7.2, 25.2], [3.88, 1.26, 25.2], [0.89, 2.97, 25.2], [0.89, 5.49, 25.2], [2.89, 5.33, 26.43], [5.95, 7.58, 26.18], [5.08, 4.23, 26.47], [2.11, 8.42, 26.47], [4.07, 2.12, 27.42], [1.05, 2.0, 27.21], [4.96, 0.15, 28.21], [2.58, 3.74, 28.13], [5.68, 5.55, 28.11], [2.9, 7.43, 28.44], [5.93, 0.03, 29.43], [2.75, 4.15, 29.63], [3.66, 3.13, 30.37], [3.48, 5.53, 29.66], [0.56, 7.05, 29.4], [1.11, 1.05, 29.25], [2.93, 0.99, 31.02], [5.7, 3.09, 29.43], [5.22, 0.27, 30.76], [1.39, 4.26, 30.33], [2.26, 6.78, 31.26], [4.07, 6.71, 53.66], [1.07, 0.37, 53.62], [1.08, 6.72, 50.69], [4.05, 0.37, 50.69], [4.06, 6.71, 47.72], [1.07, 0.37, 47.72], [1.07, 6.71, 44.75], [4.06, 0.37, 44.75], [4.06, 6.71, 41.78], [1.07, 0.37, 41.78], [1.07, 6.71, 38.81], [4.06, 0.37, 38.81], [4.19, 6.8, 35.97], [1.03, 0.45, 35.75], [5.25, 6.04, 32.0], [2.21, 8.33, 33.4], [4.07, 2.48, 53.66], [1.07, 4.6, 53.62], [1.08, 2.49, 50.69], [4.05, 4.6, 50.69], [4.06, 2.48, 47.72], [1.07, 4.6, 47.72], [1.07, 2.48, 44.75], [4.06, 4.6, 44.75], [4.06, 2.48, 41.78], [1.07, 4.6, 41.78], [1.07, 2.48, 38.81], [4.06, 4.6, 38.81], [3.8, 2.57, 35.79], [0.83, 4.46, 35.9], [0.08, 2.41, 32.61], [2.12, 5.46, 33.71]], "largest_force_eV_per_A": 0.031}, "notes_on_the_results": {"warnings": ["Ag₃PO₄'s bare levels, and so the dipole, are those of its partly filled plane, and may be far from a real surface's. So may the line-up, where the crystals hardly bond.", "The joined cell has rearranged, moving an atom of Au in CsAu by 2.3 Å, and another search could end elsewhere.", "Alone, the slab of Ag₃PO₄ has rearranged, moving an atom of Ag by 2.1 Å. Its bare levels are that slab's, and the work is measured against it."]}, "run_times": ["structure search with the learned potential PET-MAD and D3 (128 atoms): 398 s on 16 vCPUs (Intel Xeon).", "r²SCAN+rVV10 potentials and edges of a bulk crystal in our DFT code, 2 runs (2 to 16 atoms): 4 to 12 s each on 16 vCPUs (AMD EPYC, Intel Xeon).", "HSE06 band edges of a bulk crystal in our DFT code, 2 runs (2 to 16 atoms): 5 to 15 s each on 16 vCPUs (AMD EPYC).", "r²SCAN+rVV10 relaxation of a slab in our DFT code, 3 runs (32 to 128 atoms): 46 to 964 s each on 16 vCPUs (Intel Xeon).", "r²SCAN+rVV10 single point of a slab in our DFT code, 3 runs (32 to 128 atoms): 27 to 356 s each on 16 vCPUs (Intel Xeon)."]}